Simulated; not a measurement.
{"series": "Paramagnetic pairs with C on a site of O in monoclinic ZrO₂, at the charge +3", "what_changes": "its partner (a small v is a vacancy)", "about": "These values are gathered from the members' own records, and the series may have further members that aren't given here. A pair of members is compared in the methods that have both. The methods disagree on it if two put it in opposite orders, each by more than any stated margin, and it's otherwise too close to tell if one is within that margin. Signs are counted likewise. A percentage is null where the mean size is within the margin. Agreement between methods doesn't show that they're right.", "quantities": [{"quantity": "the principal hyperfine coupling of ¹⁷O, for the shell and along the axis where it's largest in HSE06, in MHz", "methods_and_checks": ["These are calculated by DFT in VASP, in HSE06, a dielectric-dependent PBE0, r²SCAN and PBEsol, all at HSE06's static structure, with no spin–orbit coupling. Even in the hybrids, a small isotropic part can be off by tens of per cent or more for that reason, as each record's tests on radicals show. Each cell has one k-point. For the same spin density a coupling goes as 1/S. Against measured couplings, HSE06's median error in size was 7% for nuclei other than transition-metal guests' own, which passed our check, and 39% for those, which missed it: d³ and d⁵ ions were too small, and the d⁷ and d⁸ ions of Co, Ni and Cu too large."], "members": [{"member": "Hf_Zr, S = 1/2", "note": "on site 2 of O's 2 kinds (3 Zr at a mean 2.09 Å in the crystal); a small coupling of Zr is rough", "HSE06": -48.7, "DD-PBE0": -47.5, "r²SCAN": -55.0, "PBEsol": -40.1}, {"member": "Si_Zr, S = 1/2", "note": "on site 2 of O's 2 kinds (3 Zr at a mean 2.09 Å in the crystal); a small coupling of Zr is rough", "HSE06": -60.3, "DD-PBE0": -58.8, "r²SCAN": -65.7, "PBEsol": -49.5}], "agreement": {"margin": 1.0, "all methods": {"on_each_member's_sign": {"agree": 2, "disagree": 0}, "on_each_pair's_order": {"agree": 1, "disagree": 0}}, "DD-PBE0 against HSE06": {"on_each_member's_sign": {"agree": 2, "disagree": 0}, "on_each_pair's_order": {"agree": 1, "disagree": 0}, "mean_difference": 1.35, "mean_absolute_difference_as_percent_of_the_mean_size": 2.5, "mean_absolute_difference_in_changes_between_members_as_percent_of_their_mean_size": 2.6}, "r²SCAN against HSE06": {"on_each_member's_sign": {"agree": 2, "disagree": 0}, "on_each_pair's_order": {"agree": 1, "disagree": 0}, "mean_difference": -5.85, "mean_absolute_difference_as_percent_of_the_mean_size": 10.7, "mean_absolute_difference_in_changes_between_members_as_percent_of_their_mean_size": 7.8}, "PBEsol against HSE06": {"on_each_member's_sign": {"agree": 2, "disagree": 0}, "on_each_pair's_order": {"agree": 1, "disagree": 0}, "mean_difference": 9.7, "mean_absolute_difference_as_percent_of_the_mean_size": 17.8, "mean_absolute_difference_in_changes_between_members_as_percent_of_their_mean_size": 19.0}}}, {"quantity": "the principal hyperfine coupling of ⁹¹Zr, for the shell and along the axis where it's largest in HSE06, in MHz", "methods_and_checks": ["These are calculated by DFT in VASP, in HSE06, a dielectric-dependent PBE0, r²SCAN and PBEsol, all at HSE06's static structure, with no spin–orbit coupling. Even in the hybrids, a small isotropic part can be off by tens of per cent or more for that reason, as each record's tests on radicals show. Each cell has one k-point. For the same spin density a coupling goes as 1/S. Against measured couplings, HSE06's median error in size was 7% for nuclei other than transition-metal guests' own, which passed our check, and 39% for those, which missed it: d³ and d⁵ ions were too small, and the d⁷ and d⁸ ions of Co, Ni and Cu too large."], "members": [{"member": "Hf_Zr, S = 1/2", "note": "on site 2 of O's 2 kinds (3 Zr at a mean 2.09 Å in the crystal); a small coupling of Zr is rough", "HSE06": -26.1, "DD-PBE0": -23.1, "r²SCAN": -27.5}, {"member": "Si_Zr, S = 1/2", "note": "on site 2 of O's 2 kinds (3 Zr at a mean 2.09 Å in the crystal); a small coupling of Zr is rough", "HSE06": -31.2, "DD-PBE0": -31.8, "r²SCAN": -29.3, "PBEsol": -34.6}]}]}